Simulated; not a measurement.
{"property": "nucleation of a metal on a surface: a small cluster, flat against heaped", "metal": "Bi", "atoms": 4, "substrate": "W(110), with half a layer of O in threefold hollows (2×1)", "series": ["Bi clusters on W(110), with half a layer of O in threefold hollows (2×1), by the number of atoms", "Clusters of 4 atoms on W(110), with half a layer of O in threefold hollows (2×1), by the metal", "Clusters of 4 Bi atoms, by the substrate"], "slab": "The slab was cut from the bulk crystal, with 4 atomic layers. The lowest 2 are held at the bulk's places. Its cell has 72 atoms.", "method": "Plane-wave PAW DFT, with a dipole correction, a 3×3 k-mesh and 0.15 eV of Gaussian smearing, from which the energies are extrapolated to none. r²SCAN+rVV10 (cutoff 570 eV) chose the structures. RPBE (510 eV) and PBEsol (510 eV) relaxed those again wherever they give a value, with no wider search. All are on r²SCAN+rVV10's lattice. In the DFT code each final energy had a search for lower electronic states with collinear spins, which doesn't try every magnetic order. There is no spin–orbit, zero-point or thermal term, and no vibrations were calculated. The free atom is in each method's lowest state, which needn't be the real atom's.", "search": "The learned potentials PET-MAD-S v1.6.0 and PET-OMat-S v1.0.0 (with D3) and a third one relaxed 450 random, grown and altered starts, and any that split or came within 4.3 Å of its periodic image was dropped. r²SCAN+rVV10 at 450 eV on a 2×2 k-mesh shifted off Γ began to relax 21 of their low structures, and went on with 8, of which 2 had the full settings. A potential also chose some of the relaxations' steps, but every structure here ends on DFT's own forces (at most 0.06 eV/Å, or 0.08 in the other relaxed methods).", "definitions": "A cluster is heaped if an atom sits on top of others, or stands over 1.2 Å above one and clearly further from the slab, so an upright one counts. Any other is called flat, and can be tilted, puckered or even three-dimensional. Either may be a saddle. One under which a bond of the slab has parted counts apart, as reacted. Reactions, alloying and defects weren't searched for. But for their difference, the energies are of the lower of flat and heaped, and a positive binding is a gain.", "known_errors": "This method missed our own marks against measurements. In r²SCAN+rVV10, dimers' binding on metals had a median error of 47% (0.09 eV; always guessing the measured median gives 34%), too strong in 6 of 14, with the right sign in 10 of 11 changes over 0.1 eV. Lone atoms' binding, nearly all on metals, had a median error of 26% (0.53 eV; always guessing the measured median gives 15%), too strong in 21 of 26, with the right sign in 48 of 62 changes over 0.1 eV. Whether the flat cluster of six is the lower gave the observed wetting in 50 of 59 pairs, and wrongly said 'wets' in 9 and 'does not wet' in 0, while guessing that metals alone are wetted gets 50. No nitride, silica or passivated face was among these. A search of twice the effort from another seed, on 25 random pairs of this sort, ended over 0.1 eV lower for 8 of 129 structures and as much higher for 1 (by at most 1.2 eV, or 11% of that one's binding against free atoms). It found 6 forms that the first hadn't, and missed 3. With a denser mesh (and a metal one layer thicker) or a wider sheet, the binding per atom of 12 clusters of four against free atoms moved by at most 0.09 eV (2%). Heaped less flat moved by at most 0.11 eV (10% of its mean size), but for one case whose new search missed the lowest heap, by 2.0 eV.", "doubts": ["Some of these results are doubtful; see the notes after them."], "note": "Its flat form's atoms differ in height by 1.1 Å, so that form isn't a level layer.", "energies_eV": {"heaped less flat, for the whole cluster (positive if flat is lower)": {"r²SCAN+rVV10": 0.88, "PBEsol": 0.86}, "binding per atom, against lone adatoms": {"r²SCAN+rVV10": -0.23, "RPBE": -0.2, "PBEsol": -0.26}, "binding of the last atom, against a lone adatom": {"r²SCAN+rVV10": -0.81, "RPBE": -0.63, "PBEsol": -0.96}, "binding per atom, against free atoms": {"r²SCAN+rVV10": 2.77, "RPBE": 2.13, "PBEsol": 3.09}, "binding against two clusters, of 2 and 2 atoms": {"r²SCAN+rVV10": -0.79, "RPBE": -0.66, "PBEsol": -0.93}}, "agreement_on_the_sign": {"heaped less flat, for the whole cluster (positive if flat is lower)": "all 2 methods agree", "binding per atom, against lone adatoms": "all 3 methods agree"}, "changes_of_form": ["In RPBE the flat cluster became heaped."], "structures_in_r²SCAN+rVV10": {"surface_cell_ang": [[10.95, 0.0], [-3.65, 10.32]], "flat": {"shape": "three-dimensional", "raised_atoms": 0, "distances_between_neighbours_ang": [3.03, 3.08, 3.16, 3.36], "each_atom's_nearest_in_the_slab_ang": ["O 2.25", "W 2.83, W 2.96, O 2.96, W 3.04, O 3.21", "O 2.86, W 2.94", "W 2.95, W 3.06, W 3.17, O 3.17, O 3.19"], "heights_over_the_clean_slab's_highest_atom_but_H_ang": [2.32, 1.2, 1.61, 1.42], "largest_move_of_a_slab_atom_but_H_ang": 0.16, "bader_charge_e": 0.51, "atoms'_Hirshfeld_moments_muB": [0.0, 0.0, 0.0, 0.0], "moment_of_the_cell_muB": 0.0, "work_function_eV": 4.1, "binding_within_the_cluster_lifted_off_and_frozen_eV": 4.8, "binding_of_that_frozen_cluster_to_the_slab_eV": 6.3, "distance_to_its_periodic_image_ang": 6.0, "atoms_from_its_middle_ang": ["Bi -0.55 -0.06 0.68", "Bi -2.87 -2.22 -0.44", "Bi 2.39 -0.24 -0.03", "Bi 1.04 2.52 -0.21"], "nearest_slab_atoms_ang": ["O -0.79 -0.04 -1.56", "W -2.26 -0.85 -2.84", "O 4.77 -0.05 -1.59", "W 3.21 -0.89 -2.78", "W 2.30 1.65 -2.74", "W -4.04 -3.62 -2.76", "O -5.54 -2.71 -1.61", "W -1.36 -3.47 -2.75", "W -0.35 1.61 -2.78", "W 1.38 4.28 -2.82", "O 3.88 2.55 -1.62", "O -1.81 2.54 -1.64", "W -4.85 -1.00 -2.74", "O 0.15 -2.67 -1.61", "W 0.58 -0.99 -2.77"]}, "heaped": {"shape": "three-dimensional", "raised_atoms": 2, "distances_between_neighbours_ang": [2.99, 2.99, 3.02, 3.02, 3.03], "each_atom's_nearest_in_the_slab_ang": ["W 3.05, O 3.07, W 3.09, W 3.11, O 3.29, O 3.40", "W 2.96, O 3.06, W 3.18, O 3.26", "O 3.36", "O 3.29"], "heights_over_the_clean_slab's_highest_atom_but_H_ang": [1.45, 1.64, 3.02, 3.11], "largest_move_of_a_slab_atom_but_H_ang": 0.13, "bader_charge_e": 0.28, "atoms'_Hirshfeld_moments_muB": [0.0, 0.0, 0.0, 0.0], "moment_of_the_cell_muB": 0.0, "work_function_eV": 4.37, "binding_within_the_cluster_lifted_off_and_frozen_eV": 6.6, "binding_of_that_frozen_cluster_to_the_slab_eV": 3.6, "distance_to_its_periodic_image_ang": 6.7, "atoms_from_its_middle_ang": ["Bi -0.67 1.99 -0.86", "Bi 0.63 -2.06 -0.66", "Bi 1.44 0.50 0.71", "Bi -1.40 -0.43 0.81"], "nearest_slab_atoms_ang": ["W 1.64 -1.69 -3.42", "W -0.18 3.50 -3.46", "O -1.52 -3.50 -2.29", "O -3.36 1.74 -2.31", "W -1.90 0.79 -3.42", "W 0.74 0.91 -3.41", "W -0.97 -1.77 -3.39", "O 3.18 -0.81 -2.28", "O -2.45 -0.89 -2.27", "O 2.29 1.77 -2.29", "O 1.31 4.35 -2.29"]}}, "lone_adatom": {"binding_against_the_free_atom_eV": {"r²SCAN+rVV10": 3.01, "RPBE": 2.33, "PBEsol": 3.34}, "in_r²SCAN+rVV10": {"each_atom's_nearest_in_the_slab_ang": ["W 2.81, W 2.89, W 2.94, O 2.99"], "heights_over_the_clean_slab's_highest_atom_but_H_ang": [1.17], "largest_move_of_a_slab_atom_but_H_ang": 0.17, "bader_charge_e": 0.08, "atoms'_Hirshfeld_moments_muB": [0.0], "moment_of_the_cell_muB": 0.0, "work_function_eV": 4.89}}, "free_atom's_unpaired_electrons": {"r²SCAN+rVV10": 3.0, "RPBE": 3.0, "PBEsol": 3.0}, "clean_slab_in_r²SCAN+rVV10": {"work_function_eV": 5.13}, "other_runs": "Those of the lone adatom, the clean slab and the other references are in this pair's record of two atoms, and each smaller cluster's in its own.", "notes_on_the_results": {"doubts": ["With 4 Bi a learned potential gave a lower structure that came too near its periodic image, such as an endless chain, so a larger cell may hold a lower and longer shape."]}, "run_times": ["relaxations with a learned potential, and not DFT, 5 runs (76 atoms): 1 to 19 s each on one shared H100.", "search for a cluster's structures on the learned potential PET-MAD-S v1.6.0 (76 atoms): 259 s on 8 vCPUs (Intel Xeon).", "search for a cluster's structures on the learned potential PET-OMat-S v1.0.0 (76 atoms): 236 s on 8 vCPUs (Intel Xeon).", "r²SCAN+rVV10 points of a first look at a cluster, in the DFT code, 12 runs (76 atoms): 10 to 14 s each on one H100.", "r²SCAN+rVV10 points of a first look at a cluster (first steps chosen on PET-MAD-S v1.6.0, corrected to them), in the DFT code, 6 runs (76 atoms): 18 to 26 s each on one H100.", "r²SCAN+rVV10 points of a first look at a cluster (first steps chosen on PET-OMat-S v1.0.0, corrected to them), in the DFT code, 3 runs (76 atoms): 17 to 22 s each on one H100.", "r²SCAN+rVV10 points that relax a cluster (first steps chosen on PET-MAD-S v1.6.0, corrected to them), in the DFT code, 3 runs (76 atoms): 16 to 51 s each on one H100.", "r²SCAN+rVV10 points that relax a cluster, with the search for lower states (first steps chosen on PET-MAD-S v1.6.0, corrected to them), in the DFT code, 2 runs (76 atoms): 57 to 59 s each on one H100.", "RPBE points that relax a cluster, with the search for lower states (first steps chosen on PET-MAD-S v1.6.0, corrected to them), in the DFT code, 2 runs (76 atoms): 36 to 40 s each on one H100.", "PBEsol points that relax a cluster, with the search for lower states (first steps chosen on PET-MAD-S v1.6.0, corrected to them), in the DFT code, 2 runs (76 atoms): 34 s each on one H100.", "r²SCAN+rVV10 single points of a cluster lifted off its slab, with the search for lower states, in the DFT code, 2 runs (4 atoms): 11 to 12 s each on one H100."]}